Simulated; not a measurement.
{"material": "amorphous Si₇₀Y₂₅Al₅ oxynitride with 26% N", "family": "silicate, aluminate and oxynitride glasses", "design": {"Al": 5, "Mg": 0, "Sr": 0, "La": 0, "Y": 25, "Sc": 0, "Ta": 0, "Ti": 0, "nitrogen": 26}, "nominal_atomic_percent": {"Si": 26.54, "Y": 9.48, "Al": 1.9, "O": 45.94, "N": 16.14}, "method": "One small cell of this glass, which a learned potential quenched from the melt. r²SCAN in the DFT code relaxed the atoms without spin, in a cell whose volume the potential had set, and HSE06 was run on the result. A gap lies between a cell's highest filled and lowest empty levels at Γ, so tail and defect states count. The formation energy is from the elements' crystals and O₂ and N₂ molecules, with no correction. The quench is many orders of magnitude faster than any real melt's, and the glass has no hydrogen or pores, so a deposited film may be denser or lighter. This composition may crystallise, unmix or lose nitrogen when it is really melted.", "check_against_measurements": "None of these values has been checked against measurements.", "atoms_in_the_cell": {"Al": 2, "N": 13, "O": 36, "Si": 21, "Y": 7}, "shows_crystalline_order": false, "formation_energy_ev_per_atom": -2.568, "r2scan_gap_ev": 3.54, "hse06_gap_ev": 4.471, "relaxation": {"converged": true, "steps": 7, "energy_change_ev": -0.132, "largest_force_left_ev_per_angstrom": 0.054}, "structure_from_the_learned_potential": {"cubic_cell_side_angstrom": 10.077, "positions_angstrom": {"Al": [[5.873, 1.938, 0.112], [6.911, 3.735, 6.688]], "N": [[8.022, 2.288, 6.55], [1.173, 4.359, 5.285], [8.164, 2.054, 3.656], [3.243, 2.714, 5.084], [3.47, 6.66, 0.21], [7.142, 7.173, 6.178], [4.236, 8.807, 8.716], [1.317, 6.406, 2.427], [1.502, 7.021, 5.093], [7.049, 7.765, 9.073], [4.223, 2.174, 9.345], [5.06, 3.51, 6.99], [9.638, 3.654, 8.451]], "O": [[7.693, 9.908, 5.149], [2.63, 6.749, 7.527], [9.378, 0.817, 8.415], [0.88, 8.961, 3.203], [2.275, 0.497, 8.726], [8.888, 8.672, 1.313], [9.947, 0.951, 1.878], [5.403, 8.658, 4.929], [4.881, 4.613, 9.472], [5.637, 2.513, 1.767], [1.181, 9.011, 0.576], [7.657, 6.301, 3.491], [5.877, 1.87, 5.045], [2.601, 4.056, 8.062], [5.556, 8.379, 2.146], [2.861, 1.021, 1.211], [6.212, 0.235, 9.886], [3.187, 4.572, 1.542], [0.227, 7.871, 7.496], [9.657, 3.689, 2.457], [1.125, 5.297, 9.937], [3.342, 7.963, 3.245], [4.212, 0.22, 3.213], [7.36, 4.623, 5.265], [5.777, 5.48, 1.659], [7.276, 2.986, 9.787], [6.396, 9.553, 7.277], [0.785, 1.996, 6.59], [1.548, 2.719, 9.948], [1.003, 1.944, 3.916], [4.185, 0.852, 6.837], [5.105, 5.839, 4.708], [8.244, 5.236, 0.478], [2.432, 9.095, 6.586], [7.363, 5.06, 8.013], [5.095, 6.448, 7.808]], "Si": [[1.163, 3.961, 9.001], [2.062, 5.787, 1.089], [6.021, 9.148, 8.802], [0.175, 9.43, 1.81], [1.501, 2.735, 5.294], [6.745, 6.648, 7.799], [6.7, 6.051, 4.843], [1.765, 7.607, 3.549], [4.479, 5.301, 0.78], [6.726, 8.828, 5.867], [2.707, 1.63, 9.82], [3.824, 7.115, 8.599], [3.295, 9.898, 7.662], [1.546, 7.721, 6.617], [4.753, 8.833, 3.488], [4.182, 3.572, 8.441], [7.531, 1.498, 5.089], [9.707, 2.123, 3.012], [9.454, 2.12, 7.474], [4.561, 2.176, 5.986], [8.218, 4.239, 9.293]], "Y": [[9.469, 8.949, 9.099], [7.261, 7.202, 1.405], [7.348, 3.808, 2.208], [9.966, 5.39, 3.981], [3.234, 5.171, 5.742], [3.386, 8.99, 1.056], [3.762, 2.218, 2.847]]}}, "structure_relaxed_by_dft": {"cubic_cell_side_angstrom": 10.077, "positions_angstrom": {"Al": [[5.874, 1.936, 0.113], [6.931, 3.738, 6.676]], "N": [[8.009, 2.271, 6.557], [1.183, 4.337, 5.275], [8.186, 2.042, 3.672], [3.254, 2.693, 5.088], [3.48, 6.657, 0.213], [7.098, 7.168, 6.192], [4.22, 8.818, 8.706], [1.314, 6.413, 2.422], [1.488, 7.046, 5.095], [6.984, 7.741, 9.096], [4.228, 2.183, 9.328], [5.087, 3.501, 6.976], [9.641, 3.668, 8.434]], "O": [[7.713, 9.885, 5.165], [2.581, 6.799, 7.554], [9.369, 0.856, 8.435], [0.946, 8.98, 3.181], [2.245, 0.522, 8.698], [8.915, 8.664, 1.329], [9.957, 0.949, 1.871], [5.39, 8.704, 4.952], [4.912, 4.61, 9.475], [5.613, 2.492, 1.773], [1.189, 9.017, 0.564], [7.655, 6.324, 3.509], [5.873, 1.84, 5.02], [2.612, 4.079, 8.051], [5.576, 8.355, 2.176], [2.87, 1.023, 1.176], [6.208, 0.226, 9.891], [3.202, 4.573, 1.544], [0.188, 7.893, 7.48], [9.66, 3.68, 2.466], [1.136, 5.305, 9.94], [3.374, 7.893, 3.249], [4.157, 0.155, 3.145], [7.415, 4.636, 5.269], [5.785, 5.471, 1.673], [7.288, 3.003, 9.815], [6.414, 9.572, 7.297], [0.765, 1.988, 6.558], [1.546, 2.734, 9.931], [1.044, 1.941, 3.886], [4.204, 0.856, 6.853], [5.114, 5.801, 4.703], [8.276, 5.264, 0.472], [2.398, 9.132, 6.566], [7.34, 5.056, 8.019], [5.041, 6.432, 7.788]], "Si": [[1.164, 3.983, 8.994], [2.073, 5.784, 1.097], [6.004, 9.143, 8.805], [0.193, 9.432, 1.809], [1.514, 2.718, 5.276], [6.698, 6.637, 7.809], [6.698, 6.036, 4.844], [1.776, 7.602, 3.548], [4.495, 5.301, 0.786], [6.72, 8.834, 5.889], [2.708, 1.642, 9.788], [3.796, 7.123, 8.604], [3.276, 9.917, 7.652], [1.512, 7.758, 6.612], [4.755, 8.796, 3.496], [4.206, 3.586, 8.428], [7.532, 1.469, 5.087], [9.726, 2.117, 3.013], [9.454, 2.128, 7.46], [4.578, 2.167, 5.978], [8.228, 4.253, 9.306]], "Y": [[9.487, 8.998, 9.096], [7.292, 7.202, 1.435], [7.343, 3.774, 2.225], [9.957, 5.378, 4.018], [3.189, 5.171, 5.749], [3.392, 9.013, 1.101], [3.723, 2.187, 2.851]]}}, "run_times": ["a learned potential's quench at 7 K/ps in LAMMPS, 4 melts to a run, 4 runs (398 to 401 atoms): 5,763 to 5,830 s each on 4 vCPUs (AMD EPYC).", "a learned potential's quench of 6 small cells in LAMMPS (79 atoms): 342 s on 4 vCPUs (AMD EPYC).", "r²SCAN relaxation, 6 runs (79 to 82 atoms): 29 to 80 s each on 16 vCPUs (AMD EPYC, Intel Xeon).", "r²SCAN single point, 6 runs (79 to 82 atoms): 6 to 14 s each on 16 vCPUs (AMD EPYC, Intel Xeon).", "HSE06 single point, 6 runs (79 to 82 atoms): 12 to 39 s each on 16 vCPUs (AMD EPYC, Intel Xeon)."]}